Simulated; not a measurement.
{"reaction": "Hf(N(CH3)2)4 + SiH2Cl2 → HfH(N(CH3)2)3 + SiHCl2N(CH3)2", "what": "Exchange of ligands in the gas: N(CH3)2 on Hf changes places with H on the Si of SiH2Cl2.", "about": "One reaction of two uncharged molecules in the gas. The first is a precursor for atomic layer or chemical vapour deposition, a fragment of one or the product of its earlier exchanges, and the other a co-reactant, etchant, by-product or radical that it may meet. Such reactions run where doses overlap, and are only analogues of those on a surface. The reaction was listed by rule, so the same pair may react faster in another way, and its molecules may never have been made. Each is taken as a monomer, though some, such as BH3 and many of Al's, dimerise. Formulas show which atoms are joined, and no multiple bonds.", "method": {"program": "PySCF 2.15.1, in Gaussian basis sets with density fitting. Elements beyond Kr have scalar-relativistic core potentials, and lighter ones no relativity.", "search": "The learned potential OrbMol-v2 searched each molecule's shapes, conformers and spins. It sought the path from random guesses with the bonds half made, and by drawing the free molecules together, and followed each saddle down on both sides. Isomers of one complex are taken to interconvert freely.", "structures": "The lowest few forms of each molecule and the lowest path's saddles were relaxed in ωB97X-D3(BJ), in def2-TZVP with def2-SVP on C and H. So were that path's intermediates, and the reactants' complex and the deepest one where the potential binds them by over 34 kJ/mol, in one whole spin. That functional also gave the harmonic vibrations (by finite differences), the dipoles, the Mayer bond orders and the Hirshfeld charges, whose free atoms are spherical, spin-restricted Hartree–Fock ones.", "energies": "Single points on those structures in def2-TZVPD, with no counterpoise correction. ωB97M-V is the main method, and each molecule has the spin that is lowest in it. Open shells are unrestricted, and so is a singlet saddle, pair's complex or molecule with a partly filled d shell, where ωB97X-D3(BJ) finds that lower. Those states were tested for stability only in that functional, from which the others start. The d⁰ molecules of Cr, Ru and Os were tested too, unless a doubt says otherwise, but are taken as open shells only where all four functionals prefer that by 8 kJ/mol or more, since exact exchange favours it. Other singlet molecules are restricted and untested. r²SCAN has no exact exchange, and usually puts barriers too low. Spin–orbit coupling is left out, but for the levels of free O, OH and halogen atoms, which are from separate first-order PBE0 runs in our DFT code.", "thermal_terms": "Ideal gases at 1 bar, of rigid rotors with unscaled harmonic vibrations, each in one conformer. The entropy of modes under about 100 cm⁻¹ is damped by Grimme's formula. All the methods share these terms."}, "known_errors": ["Against measurements on small molecules, ωB97M-V missed three of our five marks. Its reaction enthalpies are off by 7 kJ/mol on average (8%) in 27 cases with no transition metal, which passed, and by 20 (24%) in 14 with one, which missed. Its 16 rates of abstraction are off threefold on average, which passed. Its 12 other rates are off twentyfold, and their changes between like cases by 106%, which missed. The worst are its only two of transition metals: Ti(NMe2)4 with NH3 is ten million times too slow, for no known reason, and Fe(CO)4 with H2, which changes spin, 20,000 times too fast. Its 20 activation energies are off by 7 kJ/mol (42%), which missed. In that order CCSD(T), which lacks that Ti case, is off by 6%, 16%, elevenfold, eightfold and 21%. Four more cases have no calculated rate. Nearly all the rates are of silanes and germanes, and none is of Mo, W, Ru, Rh or Ir, nor of an exchange between centres, a silylation, an addition to an oxo or a transfer of O.", "In 47 random cases with a rate, most of them small, a separate search from other random starts gave one over ten times higher in 1 (2%), by 300,000 times, and over ten times lower in 2.", "DFT refines only the potential's lowest saddle for a stage, unless that fails. "], "molecules": {"Hf(N(CH3)2)4": {"spin": "singlet", "reacting_bonds": ["Hf–N 2.05 Å, order 1.04"], "charges_e": ["Hf +0.70"], "dipole_D": 0.01, "symmetry_number": 2}, "SiH2Cl2": {"spin": "singlet", "reacting_bonds": ["Si–H 1.47 Å, order 0.94"], "charges_e": ["Si +0.35"], "dipole_D": 1.23, "symmetry_number": 2}, "HfH(N(CH3)2)3": {"spin": "singlet", "reacting_bonds": ["Hf–H 1.90 Å, order 0.98"], "charges_e": ["Hf +0.61"], "dipole_D": 2.07, "symmetry_number": 3}, "SiHCl2N(CH3)2": {"spin": "singlet", "reacting_bonds": ["Si–N 1.69 Å, order 1.24"], "charges_e": ["Si +0.37"], "dipole_D": 2.58, "symmetry_number": 1}}, "reaction_enthalpy_at_298_K_kJ_mol": {"ωB97M-V": 13.8, "PW6B95-D3(BJ)": 17.2, "PBE0-D3(BJ)": 18.3, "r²SCAN-D4": 19.1, "range": "5.3 kJ/mol, 31% of their mean size", "signs": "agree"}, "of_which_zero_point_kJ_mol": 1.9, "reaction_entropy_at_298_K_J_mol_K": 4.3, "ωB97M-V_reaction_free_energy_at_1_bar_kJ_mol": {"100 °C": 11.6, "200 °C": 10.2, "300 °C": 8.6, "400 °C": 6.9}, "paths": [{"whole_spin": "singlet", "tries": 236, "path": "The lowest found, which DFT didn't confirm whole, so it has no rate. A lower one may exist.", "stages": [{"no_saddle_in_DFT": "The potential has one between the reactants' complex and an intermediate with both the old and the new bonds. DFT converged no saddle from it.", "electronic_energy_of_the_potentials_saddle_over_the_free_reactants_kJ_mol": {"ωB97M-V": -28.5, "PW6B95-D3(BJ)": -34.2, "PBE0-D3(BJ)": -24.7, "r²SCAN-D4": -20.6, "range": "13.6 kJ/mol, 50% of their mean size", "signs": "agree"}}, {"no_barrier": "On the potential the free products can fall together into an intermediate with both the old and the new bonds with no barrier. ωB97X-D3(BJ) single points at 22 places on that approach, from +7 to -99 kJ/mol over those molecules in their lowest spins, show none over 4 kJ/mol, though one between two of them wouldn't show, and that functional and basis tend to bind more than ωB97M-V does."}], "lowest_complexes_found": [{"what": "the reactants' complex", "enthalpy_over_the_free_reactants_at_298_K_kJ_mol": {"ωB97M-V": -56.2, "PW6B95-D3(BJ)": -60.3, "PBE0-D3(BJ)": -55.4, "r²SCAN-D4": -50.8, "range": "9.5 kJ/mol, 17% of their mean size", "signs": "agree"}, "entropy_at_298_K_J_mol_K": -202.9, "parting": ["Hf–N 2.24 Å, order 0.52", "Si–H 1.48 Å, order 0.91"], "forming": ["Hf–H 3.46 Å, order 0.04", "Si–N 1.95 Å, order 0.66"], "other_bonds_between_the_two": ["Hf–Cl 2.73 Å, order 0.38"], "charge_on_the_first_reactants_atoms_e": 0.18}, {"what": "an intermediate with both the old and the new bonds", "enthalpy_over_the_free_reactants_at_298_K_kJ_mol": {"ωB97M-V": -46.4, "PW6B95-D3(BJ)": -53.8, "PBE0-D3(BJ)": -43.6, "r²SCAN-D4": -38.7, "range": "15.1 kJ/mol, 33% of their mean size", "signs": "agree"}, "entropy_at_298_K_J_mol_K": -217.6, "parting": ["Hf–N 2.35 Å, order 0.38", "Si–H 1.64 Å, order 0.57"], "forming": ["Hf–H 2.06 Å, order 0.34", "Si–N 1.80 Å, order 0.89"], "other_bonds_between_the_two": ["Hf–Si 2.93 Å, order 0.19", "Hf–Cl 2.97 Å, order 0.23"], "charge_on_the_first_reactants_atoms_e": 0.14}]}], "run_times": ["search over shapes, conformers and spins, with the learned potential OrbMol-v2, 2 runs (29 to 37 atoms): 142 to 169 s each on 16 vCPUs (AMD EPYC).", "ωB97X-D3(BJ) relaxations and vibrations, and single points in four functionals, in PySCF, 2 runs (29 to 37 atoms): 1,679 to 4,979 s each on 16 vCPUs (AMD EPYC, Intel Xeon).", "search over shapes, conformers and spins, with the learned potential OrbMol-v2, 2 runs (5 to 13 atoms): 13 to 41 s each on 4 vCPUs (AMD EPYC, Intel Xeon).", "ωB97X-D3(BJ) relaxations and vibrations, and single points in four functionals, in PySCF (5 atoms): 66 s on 4 vCPUs (AMD EPYC).", "ωB97X-D3(BJ) relaxations and vibrations, and single points in four functionals, in PySCF (13 atoms): 330 s on 8 vCPUs (AMD EPYC).", "search for a reaction's path, with the learned potential OrbMol-v2, 2 runs (42 atoms): 4,943 to 5,186 s each on 16 vCPUs (AMD EPYC).", "a saddle search in PySCF, with no result as it passed its time limit: 60,004 s on 32 vCPUs (AMD EPYC).", "ωB97X-D3(BJ) saddle search and vibrations, and single points in four functionals, in PySCF (42 atoms): 59,907 s on 60 vCPUs (Intel Xeon).", "ωB97X-D3(BJ) single points along a path, in PySCF (42 atoms): 2,202 s on 32 vCPUs (Intel Xeon).", "ωB97X-D3(BJ) relaxation of a complex, its vibrations, and single points in four functionals, in PySCF, 2 runs (42 atoms): 9,438 to 11,791 s each on 32 vCPUs (AMD EPYC)."]}